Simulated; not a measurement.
{"material": "R-3m PdCoO₂(01-12) on Immm Li₂PdO₂(001)", "family": "metals on semiconductors and insulators", "design": {"substrate": "Li2PdO2", "film": "PdCoO2", "fit": 1}, "method": "One abrupt interface between two stoichiometric slabs in vacuum, at 0 K, with the film strained to the substrate. Indices are on the axes of each space group's standard setting. Each crystal was relaxed beforehand in r²SCAN+rVV10 in VASP. The learned potential PET-MAD ranked its faces and endings, and with D3 chose the arrangement, and but for magnetic metals and some other magnets set the film's thinning and inner displacements and each slab's far face, which DFT holds as they are. r²SCAN+rVV10 in our DFT code (PAW, 480 eV, dipole correction) relaxed up to 6 Å on each side of the interface, and the same atoms of each slab alone, for up to three pairs of endings. The values are those of the pair with the highest work of separation less the cost of its two cuts, which is the potential's less what the bare slabs gain in DFT. Band edges are those of the unstrained bulk crystals in HSE06, plus any spin–orbit shift from r²SCAN in VASP, lined up by the atoms' potentials in each slab's middle, and followed to the interface along any field there.", "check_against_measurements": {"summary": "The barriers were compared with published measurements on 249 pairs, whatever face was measured and with a pair's two barriers related by its measured gap, and were 0.45 eV off for electrons and 0.53 for holes (root mean square), with the largest misses on wide gaps. Their differences between two substrates under one metal beat predicting none, though for electrons only narrowly without the gaps of over 5 eV, but those between two metals on one substrate didn't: they were 0.44 eV off against 0.38, though 70% of those measured at 0.2 eV or more had the right sign. The works were compared with those of 62 pairs, mostly from liquid drops on ceramics or glass and then raised by 28% (the median by which the solid metals' calculated surface energies exceed their liquids' measured surface tensions), and were 0.76 J/m² too high on average, most of all on nitrides, SiC and diamond, and their differences were worse than predicting none (1.04 against 0.54 J/m²). The dipole is unchecked. Where two metals' barriers were calculated to differ by 0.65 eV or more, the measured difference was typically a third of that, so a ranking of metals is the calculation's, and may not hold in real contacts. The 25 electron barriers that were calculated at 0.6 eV or less, with 1.5 eV or more for holes, were 0.5 eV too low on average. About a fifth of the library was added after this comparison: most of its magnets, ordered alloys and semimetals, every crystal of over 24 atoms, and those with Pr, Nd or a noble gas. Eleven electron barriers with those metals, seven of them Cr's, were then 0.77 eV off, or 0.43 without Cr on BN, which was 2.2 eV too low. Three more were stopped unfinished.", "properties": {"electron barrier": {"bar": "missed, with an error in a change of substrate of 0.63 eV, against a bar of 0.40 and 1.31 for predicting no change", "least_change_taken_as_resolved": "0.65 eV"}, "hole barrier": {"bar": "missed, with an error in a change of substrate of 0.80 eV, against a bar of 0.40 and 1.71 for predicting no change", "least_change_taken_as_resolved": "0.8 eV"}}, "failed": {"a barrier's change between two metals on one substrate": "an error of 0.44 eV, against a bar of 0.40 and 0.38 for predicting no change", "work of separation": "an error in a change of 1.04 J/m², against a bar of 0.45 and 0.54 for predicting no change"}}, "warnings": ["Nothing tests how far the two crystals would react in time, or whether this interface could be grown. Other faces, endings or oxygen contents can give very different values."], "caution": "Some of these results are doubtful; see the notes after them.", "substrate": {"formula": "Li2PdO2", "space_group": "Immm", "lattice_lengths_A": [2.988, 3.732, 9.159], "face": "(001)", "cells_in_the_ending": 1, "outer_planes_before_relaxing": "Li, O at 0.4 Å, Pd at 1.8 Å", "on_the_relaxed_bare_face": "each element's outermost atom lies at a depth of 0.0 Å for Li, 0.2 Å for O and 1.5 Å for Pd", "hse06_gap_eV": 3.25, "r2scan_rvv10_gap_without_spin_orbit_coupling_eV": 1.61, "spin_orbit_coupling_included": true, "bare_ionisation_energy_eV": 5.12, "bare_electron_affinity_eV": 1.88}, "film": {"formula": "PdCoO2", "space_group": "R-3m", "lattice_lengths_A": [2.817, 2.817, 17.74], "face": "(01-12)", "cells_in_the_ending": 1, "outer_planes_before_relaxing": "O, PdCo at 0.5 Å, O at 1.1 Å, O at 2.4 Å", "on_the_relaxed_bare_face": "each element's outermost atom lies at a depth of 0.0 Å for O, 0.6 Å for Co and 0.6 Å for Pd", "note": "The lattice lengths are the unstrained crystal's, and the bare levels the strained film's.", "bare_work_function_eV": 5.08}, "fit": "4 cells of PdCoO₂(01-12) on 6 of Li₂PdO₂(001), with [01-1-1] along [100], in 66.9 Å² and 230 atoms; the film is strained by −0.6% and −2.5% in the plane and +1.6% along its normal", "values": {"electron_barrier_eV": 1.5, "hole_barrier_eV": 1.74, "work_of_separation_J_per_m2": 0.85, "shortest_distance_across_A": 1.94, "interface_dipole_eV": 1.7}, "standard_errors": {}, "definitions": {"electron_barrier_eV": "The substrate's conduction edge less the Fermi level.", "hole_barrier_eV": "The Fermi level less the substrate's valence edge.", "work_of_separation_J_per_m2": "The energy to part the interface into two relaxed slabs, with the film still strained.", "shortest_distance_across_A": "The shortest distance between an atom of the substrate and one of the film.", "interface_dipole_eV": "How far joining raises the film's levels against the substrate's, from where a common vacuum level puts them."}, "search": ["the learned potential PET-MAD, with D3's dispersion, relaxed 32 placings, and has a work of separation of 0.96 J/m² for this one", "Li₂PdO₂ ends, before relaxing and in one cell of its face, in Li, O at 0.4 Å, Pd at 1.8 Å", "PdCoO₂ ends, before relaxing and in one cell of its face, in O, PdCo at 0.5 Å, O at 1.1 Å, O at 2.4 Å"], "other_endings": [], "bonding": "shortest distance across 1.94 Å (O–Li, the film's atom first); contacts within 1.17 times their covalent radii and 0.7 Å of both atoms' shortest: O–Li 6.0 per nm² at 1.94–2.06 Å, Co–O 3.0 per nm² at 2.18–2.19 Å, Pd–Li 4.5 per nm² at 2.40–2.52 Å, Co–Li 6.0 per nm² at 2.55–2.68 Å", "structure": {"cell_A": [[5.977, 0.0, 0.0], [0.0, 11.196, 0.0], [0.0, 0.0, 48.0]], "symbols": "Li O Pd O Li Li O Pd O Li Li O Pd O Li Li O Pd O Li Li O Pd O Li Li O Pd O Li Li O Pd O Li Li O Pd O Li Li O Pd O Li Li O Pd O Li Li O Pd O Li Li O Pd O Li Li O Pd O Li Li O Pd O Li Li O Pd O Li Li O Pd O Li Li O Pd O Li Li O Pd O Li Li O Pd O Li Li O Pd O Li Li O Pd O Li Li O Pd O Li Li O Pd O Li Li O Pd O Li Li O Pd O Li Li O Pd O Li Li O Pd O Li Li O Pd O Li Li O Pd O Li Li O Pd O Li O Co Pd O O Co Pd O O Co Pd O O Co Pd O O Co Pd O O Co Pd O O Co Pd O O Co Pd O O Co Pd O O Co Pd O O Co Pd O O Co Pd O O Co Pd O O Co Pd O O Co Pd O O Co Pd O O Co Pd O O Co Pd O O Co Pd O O Co Pd O", "substrate_atoms": 150, "positions_from_the_learned_potential_A": [[1.49, 1.86, 7.21], [1.49, 11.19, 7.34], [5.98, 11.19, 8.7], [1.49, 3.73, 10.1], [1.49, 1.86, 10.56], [0.0, 11.19, 11.45], [0.0, 1.86, 11.9], [1.49, 1.87, 13.28], [0.0, 1.87, 14.67], [0.0, 3.73, 15.12], [1.49, 1.87, 16.03], [1.49, 0.0, 16.48], [0.0, 0.0, 17.86], [1.49, 3.73, 19.25], [1.49, 1.87, 19.7], [2.99, 0.0, 20.61], [2.99, 1.87, 21.06], [1.49, 1.87, 22.44], [0.0, 1.87, 23.83], [0.0, 3.72, 24.3], [1.5, 1.87, 25.16], [1.49, 0.01, 25.65], [0.01, 0.02, 27.07], [1.56, 3.79, 28.36], [1.22, 1.91, 28.45], [1.49, 5.59, 7.21], [1.49, 3.72, 7.34], [5.98, 3.73, 8.7], [1.49, 7.46, 10.1], [1.49, 5.59, 10.56], [0.0, 3.73, 11.45], [0.0, 5.59, 11.9], [1.49, 5.6, 13.28], [0.0, 5.6, 14.67], [0.0, 7.46, 15.12], [1.49, 5.6, 16.03], [1.49, 3.73, 16.48], [0.0, 3.73, 17.86], [1.49, 7.46, 19.25], [1.49, 5.6, 19.7], [2.99, 3.73, 20.61], [2.99, 5.6, 21.06], [1.49, 5.6, 22.44], [0.0, 5.58, 23.82], [5.97, 7.46, 24.25], [1.49, 5.6, 25.16], [1.49, 3.73, 25.65], [0.01, 3.75, 27.07], [1.53, 7.51, 28.29], [1.03, 5.67, 28.65], [1.49, 9.32, 7.21], [1.49, 7.46, 7.34], [5.98, 7.46, 8.7], [1.49, 11.19, 10.1], [1.49, 9.33, 10.56], [0.0, 7.46, 11.45], [0.0, 9.33, 11.9], [1.49, 9.33, 13.28], [0.0, 9.33, 14.67], [0.0, 11.2, 15.12], [1.49, 9.33, 16.03], [1.49, 7.46, 16.48], [0.0, 7.46, 17.86], [1.49, 11.2, 19.25], [1.49, 9.33, 19.7], [2.99, 7.46, 20.61], [2.99, 9.33, 21.06], [1.49, 9.33, 22.44], [0.0, 9.35, 23.82], [5.97, 0.01, 24.3], [1.49, 9.33, 25.15], [1.45, 7.47, 25.58], [5.95, 7.48, 26.99], [1.56, 0.03, 28.36], [1.05, 9.34, 28.62], [4.48, 1.86, 7.21], [4.48, 11.19, 7.34], [2.99, 11.19, 8.7], [4.48, 3.73, 10.1], [4.48, 1.86, 10.56], [2.99, 11.19, 11.45], [2.99, 1.86, 11.9], [4.48, 1.87, 13.28], [2.99, 1.87, 14.67], [2.99, 3.73, 15.12], [4.48, 1.87, 16.03], [4.48, 0.0, 16.48], [2.99, 0.0, 17.86], [4.48, 3.73, 19.25], [4.48, 1.87, 19.7], [5.98, 0.0, 20.61], [5.98, 1.87, 21.06], [4.48, 1.87, 22.44], [2.99, 1.87, 23.83], [3.0, 3.73, 24.3], [4.5, 1.86, 25.16], [4.51, 0.01, 25.65], [3.0, 0.09, 27.04], [4.46, 3.71, 28.48], [4.59, 1.88, 28.5], [4.48, 5.59, 7.21], [4.48, 3.72, 7.34], [2.99, 3.73, 8.7], [4.48, 7.46, 10.1], [4.48, 5.59, 10.56], [2.99, 3.73, 11.45], [2.99, 5.59, 11.9], [4.48, 5.6, 13.28], [2.99, 5.6, 14.67], [2.99, 7.46, 15.12], [4.48, 5.6, 16.03], [4.48, 3.73, 16.48], [2.99, 3.73, 17.86], [4.48, 7.46, 19.25], [4.48, 5.6, 19.7], [5.98, 3.73, 20.61], [5.98, 5.6, 21.06], [4.48, 5.6, 22.44], [2.99, 5.58, 23.83], [2.99, 7.46, 24.25], [4.49, 5.59, 25.15], [4.51, 3.71, 25.65], [2.99, 3.67, 27.04], [4.42, 7.49, 28.34], [4.15, 5.58, 28.32], [4.48, 9.32, 7.21], [4.48, 7.46, 7.34], [2.99, 7.46, 8.7], [4.48, 11.19, 10.1], [4.48, 9.33, 10.56], [2.99, 7.46, 11.45], [2.99, 9.33, 11.9], [4.48, 9.33, 13.28], [2.99, 9.33, 14.67], [2.99, 11.2, 15.12], [4.48, 9.33, 16.03], [4.48, 7.46, 16.48], [2.99, 7.46, 17.86], [4.48, 11.2, 19.25], [4.48, 9.33, 19.7], [5.98, 7.46, 20.61], [5.98, 9.33, 21.06], [4.48, 9.33, 22.44], [2.99, 9.34, 23.83], [3.0, 0.01, 24.3], [4.49, 9.34, 25.14], [4.49, 7.46, 25.57], [2.97, 7.49, 26.94], [4.47, 0.05, 28.48], [4.18, 9.39, 28.32], [1.49, 7.45, 40.79], [2.5, 6.05, 40.19], [5.61, 7.45, 40.15], [3.68, 7.45, 39.67], [2.07, 6.05, 38.39], [3.18, 7.45, 37.84], [0.18, 6.05, 37.81], [4.28, 6.05, 37.25], [2.64, 7.45, 36.01], [3.75, 6.05, 35.44], [0.76, 7.45, 35.44], [4.85, 7.45, 34.89], [3.21, 6.04, 33.64], [4.31, 7.46, 33.1], [1.33, 6.04, 33.09], [5.42, 6.04, 32.56], [3.78, 7.46, 31.31], [4.95, 6.1, 30.79], [1.9, 7.46, 30.78], [0.05, 7.45, 30.29], [1.49, 10.25, 40.79], [2.5, 8.85, 40.19], [5.61, 10.25, 40.15], [3.68, 10.25, 39.67], [2.07, 8.85, 38.39], [3.18, 10.25, 37.84], [0.18, 8.85, 37.81], [4.28, 8.85, 37.25], [2.64, 10.25, 36.01], [3.75, 8.85, 35.44], [0.76, 10.25, 35.44], [4.85, 10.26, 34.86], [3.21, 8.87, 33.64], [4.31, 10.28, 33.03], [1.33, 8.87, 33.09], [5.42, 8.87, 32.55], [3.81, 10.25, 31.2], [4.96, 8.8, 30.77], [1.9, 10.25, 30.75], [0.04, 10.12, 30.13], [1.49, 1.85, 40.79], [2.5, 0.45, 40.19], [5.61, 1.85, 40.15], [3.68, 1.85, 39.67], [2.07, 0.45, 38.39], [3.18, 1.85, 37.84], [0.18, 0.45, 37.81], [4.28, 0.45, 37.25], [2.64, 1.85, 36.01], [3.75, 0.46, 35.44], [0.76, 1.85, 35.44], [4.85, 1.85, 34.83], [3.21, 0.47, 33.62], [4.32, 1.85, 32.97], [1.31, 0.47, 33.05], [5.41, 0.46, 32.38], [3.82, 1.86, 31.1], [4.94, 0.4, 30.52], [1.88, 1.86, 30.74], [0.03, 1.87, 29.97], [1.49, 4.65, 40.79], [2.5, 3.25, 40.19], [5.61, 4.65, 40.15], [3.68, 4.65, 39.67], [2.07, 3.25, 38.39], [3.18, 4.65, 37.84], [0.18, 3.25, 37.81], [4.28, 3.25, 37.25], [2.64, 4.65, 36.01], [3.75, 3.25, 35.44], [0.76, 4.65, 35.44], [4.85, 4.65, 34.86], [3.21, 3.24, 33.62], [4.31, 4.63, 33.04], [1.31, 3.24, 33.05], [5.41, 3.25, 32.38], [3.8, 4.66, 31.21], [4.94, 3.32, 30.52], [1.89, 4.67, 30.75], [0.04, 4.79, 30.14]], "relaxed_positions_A": [[1.49, 1.86, 7.21], [1.49, 11.19, 7.34], [5.98, 11.19, 8.7], [1.49, 3.73, 10.1], [1.49, 1.86, 10.56], [0.0, 11.19, 11.45], [0.0, 1.86, 11.9], [1.49, 1.87, 13.28], [0.0, 1.87, 14.67], [0.0, 3.73, 15.12], [1.49, 1.87, 16.03], [1.49, 0.0, 16.48], [0.0, 0.0, 17.86], [1.49, 3.73, 19.25], [1.49, 1.87, 19.7], [2.99, 0.0, 20.61], [2.99, 1.87, 21.06], [1.49, 1.87, 22.44], [0.0, 1.87, 23.83], [-0.01, 3.73, 24.3], [1.49, 1.87, 25.17], [1.49, 0.0, 25.67], [0.0, 0.0, 27.09], [1.54, 3.76, 28.37], [1.24, 1.88, 28.52], [1.49, 5.59, 7.21], [1.49, 3.72, 7.34], [5.98, 3.73, 8.7], [1.49, 7.46, 10.1], [1.49, 5.59, 10.56], [0.0, 3.73, 11.45], [0.0, 5.59, 11.9], [1.49, 5.6, 13.28], [0.0, 5.6, 14.67], [0.0, 7.46, 15.12], [1.49, 5.6, 16.03], [1.49, 3.73, 16.48], [0.0, 3.73, 17.86], [1.49, 7.46, 19.25], [1.49, 5.6, 19.7], [2.99, 3.73, 20.61], [2.99, 5.6, 21.06], [1.49, 5.6, 22.44], [-0.0, 5.58, 23.82], [5.96, 7.47, 24.24], [1.49, 5.6, 25.16], [1.48, 3.74, 25.67], [0.0, 3.74, 27.09], [1.52, 7.47, 28.28], [1.06, 5.64, 28.7], [1.49, 9.32, 7.21], [1.49, 7.46, 7.34], [5.98, 7.46, 8.7], [1.49, 11.19, 10.1], [1.49, 9.33, 10.56], [0.0, 7.46, 11.45], [0.0, 9.33, 11.9], [1.49, 9.33, 13.28], [0.0, 9.33, 14.67], [0.0, 11.2, 15.12], [1.49, 9.33, 16.03], [1.49, 7.46, 16.48], [0.0, 7.46, 17.86], [1.49, 11.2, 19.25], [1.49, 9.33, 19.7], [2.99, 7.46, 20.61], [2.99, 9.33, 21.06], [1.49, 9.33, 22.44], [-0.0, 9.35, 23.82], [5.97, 0.01, 24.3], [1.49, 9.33, 25.16], [1.45, 7.47, 25.58], [5.95, 7.47, 26.99], [1.54, -0.0, 28.37], [1.08, 9.3, 28.68], [4.48, 1.86, 7.21], [4.48, 11.19, 7.34], [2.99, 11.19, 8.7], [4.48, 3.73, 10.1], [4.48, 1.86, 10.56], [2.99, 11.19, 11.45], [2.99, 1.86, 11.9], [4.48, 1.87, 13.28], [2.99, 1.87, 14.67], [2.99, 3.73, 15.12], [4.48, 1.87, 16.03], [4.48, 0.0, 16.48], [2.99, 0.0, 17.86], [4.48, 3.73, 19.25], [4.48, 1.87, 19.7], [5.98, 0.0, 20.61], [5.98, 1.87, 21.06], [4.48, 1.87, 22.44], [2.99, 1.87, 23.84], [3.0, 3.73, 24.3], [4.49, 1.87, 25.18], [4.5, 0.02, 25.67], [2.99, 0.07, 27.07], [4.46, 3.7, 28.52], [4.59, 1.87, 28.55], [4.48, 5.59, 7.21], [4.48, 3.72, 7.34], [2.99, 3.73, 8.7], [4.48, 7.46, 10.1], [4.48, 5.59, 10.56], [2.99, 3.73, 11.45], [2.99, 5.59, 11.9], [4.48, 5.6, 13.28], [2.99, 5.6, 14.67], [2.99, 7.46, 15.12], [4.48, 5.6, 16.03], [4.48, 3.73, 16.48], [2.99, 3.73, 17.86], [4.48, 7.46, 19.25], [4.48, 5.6, 19.7], [5.98, 3.73, 20.61], [5.98, 5.6, 21.06], [4.48, 5.6, 22.44], [2.99, 5.58, 23.83], [2.98, 7.47, 24.25], [4.48, 5.59, 25.15], [4.5, 3.72, 25.67], [2.99, 3.67, 27.06], [4.41, 7.47, 28.35], [4.18, 5.58, 28.37], [4.48, 9.32, 7.21], [4.48, 7.46, 7.34], [2.99, 7.46, 8.7], [4.48, 11.19, 10.1], [4.48, 9.33, 10.56], [2.99, 7.46, 11.45], [2.99, 9.33, 11.9], [4.48, 9.33, 13.28], [2.99, 9.33, 14.67], [2.99, 11.2, 15.12], [4.48, 9.33, 16.03], [4.48, 7.46, 16.48], [2.99, 7.46, 17.86], [4.48, 11.2, 19.25], [4.48, 9.33, 19.7], [5.98, 7.46, 20.61], [5.98, 9.33, 21.06], [4.48, 9.33, 22.44], [2.99, 9.35, 23.83], [3.0, 0.01, 24.3], [4.48, 9.34, 25.15], [4.48, 7.47, 25.57], [2.96, 7.47, 26.95], [4.46, 0.04, 28.52], [4.2, 9.37, 28.37], [1.5, 7.45, 40.88], [2.51, 6.05, 40.28], [5.63, 7.45, 40.25], [3.69, 7.45, 39.77], [2.09, 6.05, 38.49], [3.19, 7.45, 37.93], [0.2, 6.05, 37.9], [4.29, 6.05, 37.34], [2.66, 7.45, 36.11], [3.76, 6.06, 35.53], [0.77, 7.45, 35.53], [4.87, 7.45, 34.99], [3.24, 6.04, 33.73], [4.35, 7.45, 33.19], [1.36, 6.04, 33.18], [5.45, 6.04, 32.65], [3.83, 7.45, 31.4], [4.99, 6.1, 30.87], [1.93, 7.45, 30.9], [0.08, 7.45, 30.38], [1.5, 10.25, 40.88], [2.51, 8.85, 40.28], [5.63, 10.25, 40.25], [3.69, 10.25, 39.77], [2.09, 8.85, 38.49], [3.19, 10.25, 37.93], [0.2, 8.85, 37.9], [4.29, 8.85, 37.34], [2.66, 10.25, 36.11], [3.76, 8.85, 35.53], [0.77, 10.25, 35.53], [4.87, 10.26, 34.96], [3.24, 8.87, 33.73], [4.34, 10.28, 33.13], [1.36, 8.87, 33.18], [5.45, 8.87, 32.64], [3.84, 10.24, 31.31], [4.99, 8.81, 30.86], [1.92, 10.24, 30.86], [0.07, 10.12, 30.21], [1.5, 1.85, 40.88], [2.51, 0.45, 40.28], [5.63, 1.85, 40.25], [3.69, 1.85, 39.77], [2.09, 0.46, 38.49], [3.19, 1.86, 37.93], [0.2, 0.46, 37.9], [4.29, 0.46, 37.34], [2.66, 1.86, 36.11], [3.76, 0.46, 35.53], [0.77, 1.85, 35.53], [4.87, 1.86, 34.93], [3.23, 0.47, 33.7], [4.34, 1.86, 33.07], [1.34, 0.47, 33.14], [5.44, 0.46, 32.48], [3.84, 1.86, 31.21], [4.96, 0.4, 30.61], [1.9, 1.86, 30.83], [0.04, 1.86, 30.04], [1.5, 4.65, 40.88], [2.51, 3.25, 40.28], [5.63, 4.65, 40.25], [3.69, 4.65, 39.77], [2.09, 3.26, 38.49], [3.19, 4.65, 37.93], [0.2, 3.26, 37.9], [4.29, 3.26, 37.34], [2.66, 4.66, 36.11], [3.76, 3.26, 35.53], [0.77, 4.65, 35.53], [4.87, 4.65, 34.96], [3.23, 3.24, 33.7], [4.34, 4.63, 33.13], [1.34, 3.24, 33.14], [5.44, 3.25, 32.49], [3.84, 4.67, 31.31], [4.96, 3.32, 30.62], [1.92, 4.66, 30.86], [0.07, 4.79, 30.22]], "largest_force_eV_per_A": 0.072}, "notes_on_the_results": {"known_limit": "Against measurements of liquid metals on crystals with a gap, this method's works of separation did worse than predicting no change. They are those of ideal, clean faces, and can be many times the measured ones, above all on diamond, SiC and nitrides. Our DFT code often warns that a k-mesh, which is shifted off Γ, lacks the crystal's symmetry. For 107 bulk crystals with that warning, the HSE06 gaps were within 0.1 eV of VASP's. Its effect on the slabs is untested. "}, "run_times": ["structure search with the learned potential PET-MAD and D3 (230 atoms): 364 s on 16 vCPUs (AMD EPYC).", "r²SCAN+rVV10 potentials and edges of a bulk crystal in our DFT code (5 atoms): 11 s on 16 vCPUs (Intel Xeon).", "HSE06 band edges of a bulk crystal in our DFT code (5 atoms): 6 s on 16 vCPUs (AMD EPYC).", "r²SCAN+rVV10 relaxation of a slab in our DFT code, 3 runs (80 to 230 atoms): 107 to 2,169 s each on 16 vCPUs (Intel Xeon).", "r²SCAN+rVV10 single point of a slab in our DFT code (230 atoms): 415 s on 60 vCPUs (Intel Xeon).", "r²SCAN+rVV10 single point of a slab in our DFT code, 2 runs (80 to 150 atoms): 137 to 222 s each on 16 vCPUs (Intel Xeon)."]}